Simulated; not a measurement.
{"material": "Fm-3m HoAs(100) on Pmn2₁ Cu₂CdSiSe₄(010)", "family": "metals on semiconductors and insulators", "design": {"substrate": "Cu2CdSiSe4", "film": "HoAs", "fit": 1}, "method": "One abrupt interface between two stoichiometric slabs in vacuum, at 0 K, with the film strained to the substrate. Indices are on the axes of each space group's standard setting. Each crystal was relaxed beforehand in r²SCAN+rVV10 in VASP. The learned potential PET-MAD ranked its faces and endings, and with D3 chose the arrangement, and but for magnetic metals and some other magnets set the film's thinning and inner displacements and each slab's far face, which DFT holds as they are. r²SCAN+rVV10 in our DFT code (PAW, 480 eV, dipole correction) relaxed up to 6 Å on each side of the interface, and the same atoms of each slab alone, for up to three pairs of endings. The values are those of the pair with the highest work of separation less the cost of its two cuts, which is the potential's less what the bare slabs gain in DFT. Band edges are those of the unstrained bulk crystals in HSE06, plus any spin–orbit shift from r²SCAN in VASP, lined up by the atoms' potentials in each slab's middle, and followed to the interface along any field there.", "check_against_measurements": {"summary": "The barriers were compared with published measurements on 249 pairs, whatever face was measured and with a pair's two barriers related by its measured gap, and were 0.45 eV off for electrons and 0.53 for holes (root mean square), with the largest misses on wide gaps. Their differences between two substrates under one metal beat predicting none, though for electrons only narrowly without the gaps of over 5 eV, but those between two metals on one substrate didn't: they were 0.44 eV off against 0.38, though 70% of those measured at 0.2 eV or more had the right sign. The works were compared with those of 62 pairs, mostly from liquid drops on ceramics or glass and then raised by 28% (the median by which the solid metals' calculated surface energies exceed their liquids' measured surface tensions), and were 0.76 J/m² too high on average, most of all on nitrides, SiC and diamond, and their differences were worse than predicting none (1.04 against 0.54 J/m²). The dipole is unchecked. Where two metals' barriers were calculated to differ by 0.65 eV or more, the measured difference was typically a third of that, so a ranking of metals is the calculation's, and may not hold in real contacts. The 25 electron barriers that were calculated at 0.6 eV or less, with 1.5 eV or more for holes, were 0.5 eV too low on average. About a fifth of the library was added after this comparison: most of its magnets, ordered alloys and semimetals, every crystal of over 24 atoms, and those with Pr, Nd or a noble gas. Eleven electron barriers with those metals, seven of them Cr's, were then 0.77 eV off, or 0.43 without Cr on BN, which was 2.2 eV too low. Three more were stopped unfinished.", "properties": {"electron barrier": {"bar": "missed, with an error in a change of substrate of 0.63 eV, against a bar of 0.40 and 1.31 for predicting no change", "least_change_taken_as_resolved": "0.65 eV"}, "hole barrier": {"bar": "missed, with an error in a change of substrate of 0.80 eV, against a bar of 0.40 and 1.71 for predicting no change", "least_change_taken_as_resolved": "0.8 eV"}}, "failed": {"a barrier's change between two metals on one substrate": "an error of 0.44 eV, against a bar of 0.40 and 0.38 for predicting no change", "work of separation": "an error in a change of 1.04 J/m², against a bar of 0.45 and 0.54 for predicting no change"}}, "known_limit": "Against measurements of liquid metals on crystals with a gap, this method's works of separation did worse than predicting no change. They are those of ideal, clean faces, and can be many times the measured ones, above all on diamond, SiC and nitrides. Where our DFT code holds a lanthanide's 4f shell in the core, it uses pslibrary's PAW files with an added f projector. That projector was set by agreement with VASP, so a repeat in VASP isn't wholly independent.", "warnings": ["The 4f electrons of Ho are held in the core, as for a trivalent atom, by pslibrary's PAW files with an added f projector that was set by agreement with VASP.", "Nothing tests how far the two crystals would react in time, or whether this interface could be grown. Other faces, endings or oxygen contents can give very different values."], "caution": "Some of these results are doubtful; see the notes after them.", "substrate": {"formula": "Cu2CdSiSe4", "space_group": "Pmn2_1", "lattice_lengths_A": [7.989, 6.775, 6.556], "face": "(010)", "cells_in_the_ending": 1, "outer_planes_before_relaxing": "Cu₂Se₂, SiSe at 1.0 Å, CdSe at 1.3 Å", "on_the_relaxed_bare_face": "each element's outermost atom lies at a depth of 0.0 Å for Se, 0.8 Å for Cu, 1.2 Å for Si and 1.3 Å for Cd", "hse06_gap_eV": 1.57, "r2scan_rvv10_gap_without_spin_orbit_coupling_eV": 0.8, "spin_orbit_coupling_included": true, "bare_ionisation_energy_eV": 5.58, "bare_electron_affinity_eV": 4.01}, "film": {"formula": "HoAs", "space_group": "Fm-3m", "lattice_lengths_A": [5.763, 5.763, 5.763], "face": "(100)", "cells_in_the_ending": 1, "outer_planes_before_relaxing": "HoAs, HoAs at 2.9 Å", "on_the_relaxed_bare_face": "each element's outermost atom lies at a depth of 0.0 Å for As and 0.2 Å for Ho", "note": "The lattice lengths are the unstrained crystal's, and the bare levels the strained film's.", "bare_work_function_eV": 4.03}, "fit": "10 cells of HoAs(100) on 3 of Cu₂CdSiSe₄(010), with [011] along [100], in 157.1 Å² and 272 atoms; the film is strained by −2.0% and −3.5% in the plane and +0.9% along its normal", "values": {"electron_barrier_eV": 0.31, "hole_barrier_eV": 1.26, "work_of_separation_J_per_m2": 0.56, "shortest_distance_across_A": 2.28, "interface_dipole_eV": -0.29}, "standard_errors": {}, "definitions": {"electron_barrier_eV": "The substrate's conduction edge less the Fermi level.", "hole_barrier_eV": "The Fermi level less the substrate's valence edge.", "work_of_separation_J_per_m2": "The energy to part the interface into two relaxed slabs, with the film still strained.", "shortest_distance_across_A": "The shortest distance between an atom of the substrate and one of the film.", "interface_dipole_eV": "How far joining raises the film's levels against the substrate's, from where a common vacuum level puts them."}, "search": ["the learned potential PET-MAD, with D3's dispersion, relaxed 32 placings, and has a work of separation of 0.61 J/m² for this one", "Cu₂CdSiSe₄ ends, before relaxing and in one cell of its face, in Cu₂Se₂, SiSe at 1.0 Å, CdSe at 1.3 Å", "HoAs ends, before relaxing and in one cell of its face, in HoAs, HoAs at 2.9 Å", "the potential has no spin, and was given Y in place of Ho"], "other_endings": [], "bonding": "shortest distance across 2.28 Å (As–Cu, the film's atom first); contacts within 1.17 times their covalent radii and 0.7 Å of both atoms' shortest: As–Cu 1.9 per nm² at 2.28–2.44 Å, Ho–Se 4.5 per nm² at 2.94–3.60 Å, Ho–Cu 2.5 per nm² at 3.02–3.69 Å", "structure": {"cell_A": [[0.0, 7.989, 0.0], [-19.669, 0.0, 0.0], [0.0, 0.0, 50.4]], "symbols": "Se Se Cu Cu Se Si Cd Se Se Cd Si Se Cu Cu Se Se Se Se Cu Cu Se Si Cd Se Se Cd Si Se Cu Cu Se Se Se Se Cu Cu Se Si Cd Se Se Cd Si Se Cu Cu Se Se Se Se Cu Cu Se Si Cd Se Se Cd Si Se Cu Cu Se Se Se Se Cu Cu Se Si Cd Se Se Cd Si Se Cu Cu Se Se Se Se Cu Cu Se Si Cd Se Se Cd Si Se Cu Cu Se Se Se Se Cu Cu Se Si Cd Se Se Cd Si Se Cu Cu Se Se Se Se Cu Cu Se Si Cd Se Se Cd Si Se Cu Cu Se Se Se Se Cu Cu Se Si Cd Se Se Cd Si Se Cu Cu Se Se Se Se Cu Cu Se Si Cd Se Se Cd Si Se Cu Cu Se Se Se Se Cu Cu Se Si Cd Se Se Cd Si Se Cu Cu Se Se Se Se Cu Cu Se Si Cd Se Se Cd Si Se Cu Cu Se Se Ho As Ho As Ho As Ho As Ho As Ho As Ho As Ho As Ho As Ho As Ho As Ho As Ho As Ho As Ho As Ho As Ho As Ho As Ho As Ho As Ho As Ho As Ho As Ho As Ho As Ho As Ho As Ho As Ho As Ho As Ho As Ho As Ho As Ho As Ho As Ho As Ho As Ho As Ho As Ho As", "substrate_atoms": 192, "positions_from_the_learned_potential_A": [[-7.4, 2.19, 6.88], [-7.39, 5.81, 6.89], [-9.56, 2.04, 7.72], [-9.56, 5.95, 7.73], [-10.87, 3.99, 7.71], [-6.61, 4.0, 8.04], [-6.7, 0.01, 8.22], [-10.55, 7.99, 8.32], [-7.2, 4.0, 10.28], [-9.87, 3.99, 10.22], [-9.88, 0.0, 10.51], [-7.6, 0.0, 10.71], [-13.11, 2.01, 11.46], [-13.11, 5.98, 11.46], [-10.73, 1.82, 11.59], [-10.73, 6.17, 11.59], [-7.45, 2.17, 13.71], [-7.45, 5.81, 13.71], [-9.83, 1.99, 13.84], [-9.83, 6.0, 13.84], [-10.87, 3.99, 14.63], [-6.61, 3.99, 14.83], [-6.58, 0.0, 15.0], [-10.49, 0.0, 15.03], [-7.21, 3.99, 17.05], [-9.86, 3.99, 17.07], [-9.89, 0.0, 17.24], [-7.59, 0.0, 17.44], [-13.11, 2.01, 18.23], [-13.11, 5.98, 18.23], [-10.73, 1.82, 18.36], [-10.73, 6.17, 18.36], [-7.45, 2.17, 20.49], [-7.45, 5.81, 20.49], [-9.83, 1.99, 20.61], [-9.83, 6.0, 20.61], [-10.87, 3.99, 21.41], [-6.61, 3.99, 21.61], [-6.58, 0.0, 21.78], [-10.49, 0.0, 21.8], [-7.21, 3.99, 23.82], [-9.86, 3.99, 23.84], [-9.89, 0.0, 24.01], [-7.59, 0.0, 24.22], [-13.11, 2.01, 25.01], [-13.11, 5.98, 25.01], [-10.73, 1.82, 25.14], [-10.73, 6.17, 25.14], [-7.45, 2.17, 27.26], [-7.45, 5.81, 27.26], [-9.82, 1.96, 27.37], [-9.81, 6.04, 27.39], [-10.88, 4.0, 28.06], [-6.63, 3.99, 28.38], [-6.54, 0.02, 28.51], [-10.52, 0.01, 28.54], [-7.2, 3.69, 30.56], [-9.75, 4.14, 30.41], [-9.86, 0.01, 30.72], [-7.62, 7.58, 30.92], [-12.79, 1.96, 31.27], [-12.94, 6.05, 31.3], [-10.52, 1.95, 31.8], [-10.68, 6.18, 31.89], [-0.84, 2.19, 6.88], [-0.84, 5.81, 6.89], [-3.0, 2.04, 7.72], [-3.0, 5.95, 7.73], [-4.31, 3.99, 7.71], [-0.06, 4.0, 8.04], [-0.14, 0.01, 8.22], [-4.0, 7.99, 8.32], [-0.65, 4.0, 10.28], [-3.31, 3.99, 10.22], [-3.32, 0.0, 10.51], [-1.04, 0.0, 10.71], [-6.56, 2.01, 11.46], [-6.56, 5.98, 11.46], [-4.17, 1.82, 11.59], [-4.17, 6.17, 11.59], [-0.89, 2.17, 13.71], [-0.89, 5.81, 13.71], [-3.28, 1.99, 13.84], [-3.28, 6.0, 13.84], [-4.32, 3.99, 14.63], [-0.05, 3.99, 14.83], [-0.02, 0.0, 15.0], [-3.93, 0.0, 15.03], [-0.65, 3.99, 17.05], [-3.3, 3.99, 17.07], [-3.33, 0.0, 17.24], [-1.04, 0.0, 17.44], [-6.56, 2.01, 18.23], [-6.56, 5.98, 18.23], [-4.17, 1.82, 18.36], [-4.17, 6.17, 18.36], [-0.89, 2.17, 20.49], [-0.89, 5.81, 20.49], [-3.28, 1.99, 20.61], [-3.28, 6.0, 20.61], [-4.32, 3.99, 21.41], [-0.05, 3.99, 21.61], [-0.02, 0.0, 21.78], [-3.93, 0.0, 21.8], [-0.65, 3.99, 23.82], [-3.3, 3.99, 23.84], [-3.33, 0.0, 24.01], [-1.04, 0.0, 24.22], [-6.56, 2.01, 25.01], [-6.56, 5.98, 25.01], [-4.17, 1.82, 25.14], [-4.17, 6.17, 25.14], [-0.89, 2.17, 27.26], [-0.89, 5.81, 27.26], [-3.27, 2.0, 27.38], [-3.28, 6.05, 27.39], [-4.35, 4.02, 28.08], [-0.04, 3.99, 28.34], [-0.14, 7.98, 28.73], [-3.9, 0.04, 28.6], [-0.84, 4.0, 30.53], [-3.52, 4.05, 30.54], [-3.41, 0.04, 30.85], [-1.15, 7.81, 31.26], [-6.55, 1.01, 32.47], [-6.8, 5.52, 32.14], [-4.4, 1.87, 31.77], [-4.41, 6.19, 31.78], [-13.95, 2.19, 6.88], [-13.95, 5.81, 6.89], [-16.11, 2.04, 7.72], [-16.11, 5.95, 7.73], [-17.42, 3.99, 7.71], [-13.17, 4.0, 8.04], [-13.26, 0.01, 8.22], [-17.11, 7.99, 8.32], [-13.76, 4.0, 10.28], [-16.43, 3.99, 10.22], [-16.44, 0.0, 10.51], [-14.15, 0.0, 10.71], [-19.67, 2.01, 11.46], [-19.67, 5.98, 11.46], [-17.28, 1.82, 11.59], [-17.28, 6.17, 11.59], [-14.0, 2.17, 13.71], [-14.0, 5.81, 13.71], [-16.39, 1.99, 13.84], [-16.39, 6.0, 13.84], [-17.43, 3.99, 14.63], [-13.17, 3.99, 14.83], [-13.14, 0.0, 15.0], [-17.04, 0.0, 15.03], [-13.77, 3.99, 17.05], [-16.41, 3.99, 17.07], [-16.44, 0.0, 17.24], [-14.15, 0.0, 17.44], [-19.67, 2.01, 18.23], [-19.67, 5.98, 18.23], [-17.28, 1.82, 18.36], [-17.28, 6.17, 18.36], [-14.0, 2.17, 20.49], [-14.0, 5.81, 20.49], [-16.39, 1.99, 20.61], [-16.39, 6.0, 20.61], [-17.43, 3.99, 21.41], [-13.17, 3.99, 21.61], [-13.14, 0.0, 21.78], [-17.04, 0.0, 21.8], [-13.77, 3.99, 23.82], [-16.41, 3.99, 23.84], [-16.44, 0.0, 24.01], [-14.15, 0.0, 24.22], [-19.67, 2.01, 25.01], [-19.67, 5.98, 25.01], [-17.28, 1.82, 25.14], [-17.28, 6.17, 25.14], [-14.0, 2.17, 27.26], [-14.0, 5.81, 27.26], [-16.38, 1.96, 27.38], [-16.39, 6.04, 27.4], [-17.44, 3.99, 28.12], [-13.15, 4.0, 28.34], [-13.17, 7.99, 28.55], [-17.1, 0.01, 28.55], [-13.77, 3.99, 30.57], [-16.4, 4.13, 30.53], [-16.44, 0.04, 30.73], [-14.11, 0.05, 31.06], [-0.03, 1.88, 31.26], [-19.27, 4.13, 32.49], [-17.32, 1.92, 31.72], [-17.37, 6.24, 31.78], [-14.83, 0.28, 43.35], [-16.8, 6.27, 43.52], [-16.8, 6.27, 40.53], [-14.83, 0.28, 40.5], [-14.84, 0.27, 37.59], [-16.8, 6.26, 37.6], [-16.77, 6.29, 34.65], [-14.82, 0.27, 34.7], [-10.9, 0.28, 43.35], [-12.86, 6.27, 43.52], [-12.86, 6.27, 40.53], [-10.9, 0.28, 40.5], [-10.89, 0.28, 37.62], [-12.87, 6.26, 37.61], [-12.86, 6.26, 34.7], [-10.93, 0.26, 34.84], [-6.96, 0.28, 43.35], [-8.93, 6.27, 43.52], [-8.93, 6.27, 40.53], [-6.96, 0.28, 40.5], [-6.96, 0.3, 37.57], [-8.92, 6.27, 37.56], [-9.0, 6.27, 34.58], [-6.97, 0.31, 34.67], [-3.03, 0.28, 43.35], [-5.0, 6.27, 43.52], [-4.99, 6.27, 40.53], [-3.03, 0.28, 40.5], [-3.04, 0.28, 37.61], [-5.01, 6.27, 37.59], [-4.95, 6.27, 34.65], [-3.02, 0.27, 34.79], [-18.77, 0.28, 43.35], [-1.06, 6.27, 43.52], [-1.06, 6.27, 40.53], [-18.76, 0.28, 40.5], [-18.76, 0.27, 37.6], [-1.06, 6.27, 37.61], [-1.07, 6.31, 34.69], [-18.77, 0.27, 34.75], [-14.83, 4.27, 43.35], [-16.8, 2.28, 43.52], [-16.8, 2.28, 40.53], [-14.83, 4.27, 40.5], [-14.83, 4.27, 37.55], [-16.8, 2.28, 37.6], [-16.78, 2.23, 34.64], [-14.82, 4.26, 34.59], [-10.9, 4.27, 43.35], [-12.86, 2.28, 43.52], [-12.86, 2.28, 40.53], [-10.9, 4.27, 40.5], [-10.89, 4.27, 37.59], [-12.87, 2.28, 37.62], [-12.86, 2.26, 34.73], [-10.92, 4.25, 34.74], [-6.96, 4.27, 43.35], [-8.93, 2.28, 43.52], [-8.93, 2.28, 40.53], [-6.96, 4.27, 40.5], [-6.97, 4.29, 37.54], [-8.92, 2.29, 37.56], [-9.0, 2.26, 34.59], [-6.98, 4.3, 34.28], [-3.03, 4.27, 43.35], [-5.0, 2.28, 43.52], [-4.99, 2.28, 40.53], [-3.03, 4.27, 40.5], [-3.03, 4.28, 37.58], [-5.01, 2.3, 37.59], [-4.94, 2.28, 34.66], [-2.98, 4.27, 34.69], [-18.77, 4.27, 43.35], [-1.06, 2.28, 43.52], [-1.06, 2.28, 40.53], [-18.76, 4.27, 40.5], [-18.77, 4.27, 37.6], [-1.06, 2.28, 37.62], [-1.07, 2.24, 34.74], [-18.76, 4.27, 34.7]], "relaxed_positions_A": [[-7.4, 2.19, 6.88], [-7.39, 5.81, 6.89], [-9.56, 2.04, 7.72], [-9.56, 5.95, 7.73], [-10.87, 3.99, 7.71], [-6.61, 4.0, 8.04], [-6.7, 0.01, 8.22], [-10.55, 7.99, 8.32], [-7.2, 4.0, 10.28], [-9.87, 3.99, 10.22], [-9.88, 0.0, 10.51], [-7.6, 0.0, 10.71], [-13.11, 2.01, 11.46], [-13.11, 5.98, 11.46], [-10.73, 1.82, 11.59], [-10.73, 6.17, 11.59], [-7.45, 2.17, 13.71], [-7.45, 5.81, 13.71], [-9.83, 1.99, 13.84], [-9.83, 6.0, 13.84], [-10.87, 3.99, 14.63], [-6.61, 3.99, 14.83], [-6.58, 0.0, 15.0], [-10.49, 0.0, 15.03], [-7.21, 3.99, 17.05], [-9.86, 3.99, 17.07], [-9.89, 0.0, 17.24], [-7.59, 0.0, 17.44], [-13.11, 2.01, 18.23], [-13.11, 5.98, 18.23], [-10.73, 1.82, 18.36], [-10.73, 6.17, 18.36], [-7.45, 2.17, 20.49], [-7.45, 5.81, 20.49], [-9.83, 1.99, 20.61], [-9.83, 6.0, 20.61], [-10.87, 3.99, 21.41], [-6.61, 3.99, 21.61], [-6.58, 0.0, 21.78], [-10.49, 0.0, 21.8], [-7.21, 3.99, 23.82], [-9.86, 3.99, 23.84], [-9.89, 0.0, 24.01], [-7.59, 0.0, 24.22], [-13.11, 2.01, 25.01], [-13.11, 5.98, 25.01], [-10.73, 1.82, 25.14], [-10.73, 6.17, 25.14], [-7.45, 2.17, 27.26], [-7.45, 5.81, 27.26], [-9.82, 1.98, 27.37], [-9.82, 6.03, 27.38], [-10.87, 4.0, 28.09], [-6.62, 4.0, 28.4], [-6.55, 0.02, 28.54], [-10.51, 0.01, 28.54], [-7.2, 3.72, 30.57], [-9.78, 4.15, 30.48], [-9.87, 0.02, 30.74], [-7.63, 7.58, 30.92], [-12.78, 1.97, 31.28], [-12.93, 6.05, 31.32], [-10.51, 1.95, 31.83], [-10.68, 6.2, 31.92], [-0.84, 2.19, 6.88], [-0.84, 5.81, 6.89], [-3.0, 2.04, 7.72], [-3.0, 5.95, 7.73], [-4.31, 3.99, 7.71], [-0.06, 4.0, 8.04], [-0.14, 0.01, 8.22], [-4.0, 7.99, 8.32], [-0.65, 4.0, 10.28], [-3.31, 3.99, 10.22], [-3.32, 0.0, 10.51], [-1.04, 0.0, 10.71], [-6.56, 2.01, 11.46], [-6.56, 5.98, 11.46], [-4.17, 1.82, 11.59], [-4.17, 6.17, 11.59], [-0.89, 2.17, 13.71], [-0.89, 5.81, 13.71], [-3.28, 1.99, 13.84], [-3.28, 6.0, 13.84], [-4.32, 3.99, 14.63], [-0.05, 3.99, 14.83], [-0.02, 0.0, 15.0], [-3.93, 0.0, 15.03], [-0.65, 3.99, 17.05], [-3.3, 3.99, 17.07], [-3.33, 0.0, 17.24], [-1.04, 0.0, 17.44], [-6.56, 2.01, 18.23], [-6.56, 5.98, 18.23], [-4.17, 1.82, 18.36], [-4.17, 6.17, 18.36], [-0.89, 2.17, 20.49], [-0.89, 5.81, 20.49], [-3.28, 1.99, 20.61], [-3.28, 6.0, 20.61], [-4.32, 3.99, 21.41], [-0.05, 3.99, 21.61], [-0.02, 0.0, 21.78], [-3.93, 0.0, 21.8], [-0.65, 3.99, 23.82], [-3.3, 3.99, 23.84], [-3.33, 0.0, 24.01], [-1.04, 0.0, 24.22], [-6.56, 2.01, 25.01], [-6.56, 5.98, 25.01], [-4.17, 1.82, 25.14], [-4.17, 6.17, 25.14], [-0.89, 2.17, 27.26], [-0.89, 5.81, 27.26], [-3.28, 2.01, 27.38], [-3.28, 6.05, 27.39], [-4.33, 4.02, 28.11], [-0.05, 3.99, 28.36], [-0.14, 7.98, 28.73], [-3.9, 0.04, 28.59], [-0.87, 3.99, 30.54], [-3.55, 4.08, 30.61], [-3.42, 0.06, 30.84], [-1.16, 7.83, 31.23], [-6.56, 1.0, 32.49], [-6.85, 5.51, 32.21], [-4.43, 1.88, 31.78], [-4.45, 6.23, 31.79], [-13.95, 2.19, 6.88], [-13.95, 5.81, 6.89], [-16.11, 2.04, 7.72], [-16.11, 5.95, 7.73], [-17.42, 3.99, 7.71], [-13.17, 4.0, 8.04], [-13.26, 0.01, 8.22], [-17.11, 7.99, 8.32], [-13.76, 4.0, 10.28], [-16.43, 3.99, 10.22], [-16.44, 0.0, 10.51], [-14.15, 0.0, 10.71], [-19.67, 2.01, 11.46], [-19.67, 5.98, 11.46], [-17.28, 1.82, 11.59], [-17.28, 6.17, 11.59], [-14.0, 2.17, 13.71], [-14.0, 5.81, 13.71], [-16.39, 1.99, 13.84], [-16.39, 6.0, 13.84], [-17.43, 3.99, 14.63], [-13.17, 3.99, 14.83], [-13.14, 0.0, 15.0], [-17.04, 0.0, 15.03], [-13.77, 3.99, 17.05], [-16.41, 3.99, 17.07], [-16.44, 0.0, 17.24], [-14.15, 0.0, 17.44], [-19.67, 2.01, 18.23], [-19.67, 5.98, 18.23], [-17.28, 1.82, 18.36], [-17.28, 6.17, 18.36], [-14.0, 2.17, 20.49], [-14.0, 5.81, 20.49], [-16.39, 1.99, 20.61], [-16.39, 6.0, 20.61], [-17.43, 3.99, 21.41], [-13.17, 3.99, 21.61], [-13.14, 0.0, 21.78], [-17.04, 0.0, 21.8], [-13.77, 3.99, 23.82], [-16.41, 3.99, 23.84], [-16.44, 0.0, 24.01], [-14.15, 0.0, 24.22], [-19.67, 2.01, 25.01], [-19.67, 5.98, 25.01], [-17.28, 1.82, 25.14], [-17.28, 6.17, 25.14], [-14.0, 2.17, 27.26], [-14.0, 5.81, 27.26], [-16.39, 1.98, 27.39], [-16.4, 6.03, 27.4], [-17.43, 4.0, 28.16], [-13.15, 4.0, 28.35], [-13.16, 7.99, 28.57], [-17.1, 0.02, 28.55], [-13.77, 3.99, 30.58], [-16.41, 4.14, 30.6], [-16.44, 0.03, 30.74], [-14.12, 0.05, 31.06], [0.0, 1.89, 31.29], [-19.31, 4.22, 32.49], [-17.31, 1.91, 31.76], [-17.39, 6.25, 31.81], [-14.83, 0.28, 43.32], [-16.8, 6.27, 43.49], [-16.79, 6.27, 40.5], [-14.83, 0.27, 40.47], [-14.83, 0.27, 37.59], [-16.8, 6.25, 37.6], [-16.76, 6.28, 34.7], [-14.81, 0.26, 34.67], [-10.9, 0.28, 43.32], [-12.86, 6.27, 43.49], [-12.86, 6.27, 40.5], [-10.9, 0.27, 40.47], [-10.89, 0.27, 37.62], [-12.87, 6.26, 37.62], [-12.86, 6.25, 34.79], [-10.93, 0.25, 34.82], [-6.96, 0.28, 43.32], [-8.93, 6.27, 43.49], [-8.93, 6.27, 40.5], [-6.96, 0.27, 40.47], [-6.96, 0.29, 37.57], [-8.91, 6.26, 37.57], [-9.0, 6.25, 34.68], [-6.98, 0.29, 34.68], [-3.03, 0.28, 43.32], [-4.99, 6.27, 43.49], [-4.99, 6.27, 40.5], [-3.03, 0.27, 40.47], [-3.03, 0.27, 37.6], [-5.0, 6.26, 37.59], [-4.94, 6.26, 34.69], [-3.0, 0.26, 34.75], [-18.76, 0.28, 43.32], [-1.06, 6.27, 43.49], [-1.06, 6.27, 40.5], [-18.76, 0.27, 40.47], [-18.75, 0.27, 37.59], [-1.05, 6.26, 37.62], [-1.06, 6.29, 34.79], [-18.77, 0.26, 34.72], [-14.83, 4.27, 43.32], [-16.8, 2.27, 43.49], [-16.79, 2.27, 40.5], [-14.83, 4.27, 40.47], [-14.83, 4.26, 37.56], [-16.8, 2.27, 37.6], [-16.77, 2.22, 34.7], [-14.81, 4.25, 34.55], [-10.9, 4.27, 43.32], [-12.86, 2.27, 43.49], [-12.86, 2.27, 40.5], [-10.9, 4.27, 40.47], [-10.89, 4.27, 37.59], [-12.87, 2.27, 37.63], [-12.86, 2.25, 34.81], [-10.93, 4.23, 34.72], [-6.96, 4.27, 43.32], [-8.93, 2.27, 43.49], [-8.93, 2.27, 40.5], [-6.96, 4.27, 40.47], [-6.96, 4.28, 37.57], [-8.91, 2.28, 37.57], [-9.0, 2.25, 34.69], [-6.98, 4.29, 34.32], [-3.03, 4.27, 43.32], [-4.99, 2.27, 43.49], [-4.99, 2.27, 40.5], [-3.03, 4.27, 40.47], [-3.03, 4.27, 37.57], [-5.0, 2.29, 37.59], [-4.93, 2.26, 34.7], [-2.98, 4.26, 34.67], [-18.76, 4.27, 43.32], [-1.06, 2.27, 43.49], [-1.06, 2.27, 40.5], [-18.76, 4.27, 40.47], [-18.76, 4.26, 37.62], [-1.06, 2.27, 37.63], [-1.06, 2.24, 34.81], [-18.75, 4.25, 34.69]], "largest_force_eV_per_A": 0.029}, "notes_on_the_results": {"warnings": ["HoAs has few states at its Fermi level, which its faces, strain or doping can therefore move, and it's calculated without spin–orbit coupling.", "The joined cell has rearranged, moving an atom of Cu in Cu₂CdSiSe₄ by 1.9 Å, and another search could end elsewhere."]}, "run_times": ["structure search with the learned potential PET-MAD and D3 (272 atoms): 516 s on 16 vCPUs (AMD EPYC).", "r²SCAN+rVV10 potentials and edges of a bulk crystal in our DFT code (16 atoms): 9 s on 16 vCPUs (AMD EPYC).", "HSE06 band edges of a bulk crystal in our DFT code (16 atoms): 16 s on 16 vCPUs (AMD EPYC).", "r²SCAN+rVV10 relaxation of a slab in our DFT code (272 atoms): 1,258 s on 60 vCPUs (AMD EPYC).", "r²SCAN+rVV10 single point of a slab in our DFT code, 2 runs (192 to 272 atoms): 248 to 1,629 s each on 60 vCPUs (AMD EPYC).", "r²SCAN+rVV10 relaxation of a slab in our DFT code, 2 runs (80 to 192 atoms): 95 to 683 s each on 16 vCPUs (AMD EPYC).", "r²SCAN+rVV10 single point of a slab in our DFT code (80 atoms): 123 s on 16 vCPUs (AMD EPYC).", "r²SCAN+rVV10 relaxation of a slab in our DFT code, with no result as it stopped with an error, 2 runs: 518 to 595 s each on 16 vCPUs (AMD EPYC, Intel Xeon)."]}